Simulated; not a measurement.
{"series": "Ordered monolayers: R = dodecyl; bare TiC(100); 4.29 molecules per nm²", "what_changes": "the head", "about": "These values are gathered from the members' own records, and the series may have further members that aren't given here. A pair of members is compared in the methods that have both. The methods disagree on it if two put it in opposite orders, each by more than any stated margin, and it's otherwise too close to tell if one is within that margin. Signs are counted likewise. A percentage is null where the mean size is within the margin. Agreement between methods doesn't show that they're right.", "quantities": [{"quantity": "the energy of the equation, per molecule, in eV", "methods_and_checks": ["Plane-wave PAW DFT in VASP 6.6.1, at 0 K with no vibrations. rev-vdW-DF2 relaxed the structures, and r²SCAN+rVV10, optB88-vdW and BEEF-vdW are single points on those. This slab is thin: with four more planes, two layers' changes of work function moved by 0.10 and 0.06 eV (5 and 19%), and the energy moved by at most 0.05 eV (4%). These calculations missed our marks against measured monolayers, as their changes of work function are off by 69 to 87%, mostly too negative, and their energies are unchecked. A second, harder search of 55 random layers found a packing over 0.1 eV lower for 3 of them, by up to 0.3 eV (16%). It moved their changes of work function, which depend strongly on the packing, by about 0.14 eV (12%) on average, and by up to 1.6 eV."], "members": [{"member": "R–COOH → RCOO* + ½ H₂", "rev-vdW-DF2": -1.98, "r²SCAN+rVV10": -2.01, "optB88-vdW": -2.55, "BEEF-vdW": -1.67}, {"member": "R–NH₂ → RNH₂*", "rev-vdW-DF2": -1.73, "r²SCAN+rVV10": -1.81, "optB88-vdW": -2.17, "BEEF-vdW": -1.28}, {"member": "R–PO(OH)₂ → RPO₃H* + ½ H₂", "rev-vdW-DF2": -2.7, "r²SCAN+rVV10": -2.85, "optB88-vdW": -3.32, "BEEF-vdW": -2.14}, {"member": "R–SH → RS* + ½ H₂", "rev-vdW-DF2": -1.65, "r²SCAN+rVV10": -1.68, "optB88-vdW": -2.07, "BEEF-vdW": -0.92}], "agreement": {"margin": 0.1, "all methods": {"on_each_member's_sign": {"agree": 4, "disagree": 0}, "on_each_pair's_order": {"agree": 5, "disagree": 0, "too_close_to_tell": 1}}, "r²SCAN+rVV10 against rev-vdW-DF2": {"on_each_member's_sign": {"agree": 4, "disagree": 0}, "on_each_pair's_order": {"agree": 5, "disagree": 0, "too_close_to_tell": 1}, "mean_difference": -0.0725, "mean_absolute_difference_as_percent_of_the_mean_size": 3.6, "mean_absolute_difference_in_changes_between_members_as_percent_of_their_mean_size": 12.1}, "optB88-vdW against rev-vdW-DF2": {"on_each_member's_sign": {"agree": 4, "disagree": 0}, "on_each_pair's_order": {"agree": 5, "disagree": 0, "too_close_to_tell": 1}, "mean_difference": -0.512, "mean_absolute_difference_as_percent_of_the_mean_size": 25.4, "mean_absolute_difference_in_changes_between_members_as_percent_of_their_mean_size": 21.5}, "BEEF-vdW against rev-vdW-DF2": {"on_each_member's_sign": {"agree": 4, "disagree": 0}, "on_each_pair's_order": {"agree": 5, "disagree": 0, "too_close_to_tell": 1}, "mean_difference": 0.512, "mean_absolute_difference_as_percent_of_the_mean_size": 25.4, "mean_absolute_difference_in_changes_between_members_as_percent_of_their_mean_size": 40.3}}}, {"quantity": "the change of work function, in eV", "methods_and_checks": ["Plane-wave PAW DFT in VASP 6.6.1, at 0 K with no vibrations. rev-vdW-DF2 relaxed the structures, and r²SCAN+rVV10, optB88-vdW and BEEF-vdW are single points on those. This slab is thin: with four more planes, two layers' changes of work function moved by 0.10 and 0.06 eV (5 and 19%), and the energy moved by at most 0.05 eV (4%). These calculations missed our marks against measured monolayers, as their changes of work function are off by 69 to 87%, mostly too negative, and their energies are unchecked. A second, harder search of 55 random layers found a packing over 0.1 eV lower for 3 of them, by up to 0.3 eV (16%). It moved their changes of work function, which depend strongly on the packing, by about 0.14 eV (12%) on average, and by up to 1.6 eV."], "members": [{"member": "R–COOH → RCOO* + ½ H₂", "rev-vdW-DF2": -0.5, "r²SCAN+rVV10": -0.48, "optB88-vdW": -0.47, "BEEF-vdW": -0.34}, {"member": "R–NH₂ → RNH₂*", "rev-vdW-DF2": -2.3, "r²SCAN+rVV10": -2.34, "optB88-vdW": -2.29, "BEEF-vdW": -2.24}, {"member": "R–PO(OH)₂ → RPO₃H* + ½ H₂", "rev-vdW-DF2": -0.28, "r²SCAN+rVV10": -0.22, "optB88-vdW": -0.25, "BEEF-vdW": -0.12}, {"member": "R–SH → RS* + ½ H₂", "rev-vdW-DF2": -0.82, "r²SCAN+rVV10": -0.8, "optB88-vdW": -0.78, "BEEF-vdW": -0.69}], "agreement": {"margin": 0.3, "all methods": {"on_each_member's_sign": {"agree": 3, "disagree": 0, "too_close_to_tell": 1}, "on_each_pair's_order": {"agree": 5, "disagree": 0, "too_close_to_tell": 1}}, "r²SCAN+rVV10 against rev-vdW-DF2": {"on_each_member's_sign": {"agree": 3, "disagree": 0, "too_close_to_tell": 1}, "on_each_pair's_order": {"agree": 5, "disagree": 0, "too_close_to_tell": 1}, "mean_difference": 0.015, "mean_absolute_difference_as_percent_of_the_mean_size": 3.6, "mean_absolute_difference_in_changes_between_members_as_percent_of_their_mean_size": 4.7}, "optB88-vdW against rev-vdW-DF2": {"on_each_member's_sign": {"agree": 3, "disagree": 0, "too_close_to_tell": 1}, "on_each_pair's_order": {"agree": 5, "disagree": 0, "too_close_to_tell": 1}, "mean_difference": 0.0275, "mean_absolute_difference_as_percent_of_the_mean_size": 2.8, "mean_absolute_difference_in_changes_between_members_as_percent_of_their_mean_size": 1.4}, "BEEF-vdW against rev-vdW-DF2": {"on_each_member's_sign": {"agree": 3, "disagree": 0, "too_close_to_tell": 1}, "on_each_pair's_order": {"agree": 5, "disagree": 0, "too_close_to_tell": 1}, "mean_difference": 0.127, "mean_absolute_difference_as_percent_of_the_mean_size": 13.1, "mean_absolute_difference_in_changes_between_members_as_percent_of_their_mean_size": 5.2}}}]}